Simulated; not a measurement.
{"property": "segregation of a dopant, solute or vacancy to a planar fault", "host": "GaSb", "host_structure": "zinc-blende", "fault": "antiphase boundary on (1 1 0)", "guest": "O on a site of Sb, at a charge of +1", "series": ["Guests on sites of Sb at the antiphase boundary on (1 1 0) in zinc-blende GaSb"], "definition": "A segregation energy is that of the cell with the guest at a site, less that with it at the reference, 7.6 Å from the fault's middle. A negative one means that the fault binds the guest. The two elements change places across the boundary, so that as built like atoms bond, as many of each. The cell has a uniform background of opposite charge, and no free carriers. The record is for this charge alone, which needn't be the stable one.", "method": "r²SCAN in VASP 6.6.1, with plane waves and PAW, in a fixed periodic cell of 128 sites, in which the faults lie 17 Å apart and the guest 10.6 Å from its images. The learned potential PET-MAD, which knows no charge, relaxed 16 starts, with the guest or its neighbours pushed off each site. r²SCAN relaxed every atom, from each ideal site and from a form off it, and from six pushes of the guest or a neighbour, shaken and without symmetry. It took the PAW files Sb_GW, Ga and O, and our own optimiser moved the atoms. Any Bader charges are critic2's, on VASP's grid, and any moments are within the PAW spheres. The plane waves had a cutoff of 500 eV, with Gaussian smearing of 0.01 eV, and energies are taken to zero width. The k-mesh was 2×2×1, shifted off Γ. Each final structure was run with and without spin, unless it had closed shells and a gap of over 0.4 eV, and the lower state kept. HSE06 and PBEsol repeated the main sites as single points on r²SCAN's structures, at 500 and 500 eV. The structures were scaled by 0.999 for PBEsol, which brings the pure host to that functional's own volume. HSE06 began from r²SCAN's spin, at the one k-point (¼, ¼, ¼) and with a coarser grid for the orbitals, and its energies add r²SCAN's change from those to its own mesh and grid. There is no spin–orbit coupling, and no vibration or temperature. Neighbours are listed out to 3.24 Å, or to 1.22 times the nearest one's distance if that is more. The clean fault's and the perfect crystal's values are from smaller cells, with their own meshes and cutoffs. VASP's warning BRMIX is harmless where it comes from starting a charged cell with neutral atoms' densities.", "known_errors": "No segregation energy has been checked against a measurement. Wider or longer cells moved ten guests' energies by 0.003 eV (3%) on average, and at most by 0.019. A search with about three times the starts, and harder shakes, changed one of 32 cases drawn at random by over 0.01 eV: an interstitial H, by 0.08. None of those guests had a lone pair. Any checks and tests that are quoted were made in another program, our DFT code, on like cells. On 33 cases in semiconductors, the two programs' segregation energies differed on average by 0.005 eV (2%) in r²SCAN and 0.004 (2%) in HSE06, and at most by 0.04 of 1.5 eV.", "doubts": ["Some of these results are doubtful; see the notes after them."], "segregation_energy_on_the_site_nearest_the_fault's_middle_eV": {"r2SCAN": 0.06, "HSE06": 0.406, "PBEsol": -0.034}, "agreement": "The methods disagree on the sign. They span 0.44, or 264% of their mean size.", "lowest_site_near_the_fault": {"height_ang": -3.25, "segregation_energy_eV": {"r2SCAN": -0.065, "HSE06": -0.072, "PBEsol": -0.064}}, "sites": [{"height_ang": -1.17, "segregation_energy_eV": {"r2SCAN": 0.06, "HSE06": 0.406, "PBEsol": -0.034}, "r2SCAN": {"without_the_guest": {"neighbours_ang": "3 Ga at 2.671, 1 Sb at 2.836"}, "neighbours_ang": "1 Ga at 1.977, 2 Ga at 2.002", "move_off_the_site_ang": 0.77, "bader_charge_e": -1.2, "gap_on_a_mesh_that_misses_the_band_edges_eV": 0.0}}, {"height_ang": -3.25, "segregation_energy_eV": {"r2SCAN": -0.065, "HSE06": -0.072, "PBEsol": -0.064}, "r2SCAN": {"without_the_guest": {"neighbours_ang": "3 Ga at 2.652, 1 Ga at 2.670"}, "neighbours_ang": "2 Ga at 2.005, 1 Ga at 2.037", "move_off_the_site_ang": 0.59, "bader_charge_e": -1.2, "gap_on_a_mesh_that_misses_the_band_edges_eV": 0.55}}, {"height_ang": -5.43, "segregation_energy_eV": {"r2SCAN": -0.002}, "r2SCAN": {"without_the_guest": {"neighbours_ang": "4 Ga at 2.656"}, "neighbours_ang": "2 Ga at 2.018, 1 Ga at 2.021", "move_off_the_site_ang": 0.6, "bader_charge_e": -1.2, "gap_on_a_mesh_that_misses_the_band_edges_eV": 0.53}}, {"height_ang": -7.6, "role": "the reference", "stands_at_eV": 0.0, "r2SCAN": {"without_the_guest": {"neighbours_ang": "4 Ga at 2.655"}, "neighbours_ang": "3 Ga at 2.018", "move_off_the_site_ang": 0.6, "bader_charge_e": -1.2, "gap_on_a_mesh_that_misses_the_band_edges_eV": 0.56}}], "clean_fault_r2SCAN": {"energy_mJ_per_m2": 201, "expansion_along_the_normal_ang": 0.016, "volume_for_each_site_ang3": 28.86}, "perfect_crystal_r2SCAN": {"space_group": "F-43m (216)", "unstrained_cell_to_which_the_indices_refer": {"a_ang": 6.133, "b_ang": 6.133, "c_ang": 6.133, "alpha": 90.0, "beta": 90.0, "gamma": 90.0}, "bulk_modulus_at_fixed_shape_and_sites_GPa": 54, "unstrained_gap_on_its_own_denser_mesh_eV": 0.44}, "structures_r2SCAN": {"about": "The atoms are those nearest the guest, in Å from it, with z along the fault's normal.", "cell_ang": [[8.673, -6.133, 0.0], [8.673, 6.133, 0.0], [0.0, 0.0, 34.724]], "at_a_height_of_-1.17_ang": ["O 0.000 0.000 0.000", "Ga -0.002 1.575 -1.195", "Ga 1.669 -0.897 0.644", "Ga -1.671 -0.895 0.643", "Sb -0.001 1.945 2.725", "Sb -0.001 0.394 -3.599", "Sb 2.146 -2.572 -1.435", "Sb -2.148 -2.572 -1.436", "Ga -2.018 -2.336 2.684", "Ga 2.016 -2.336 2.685", "Sb 2.087 3.385 -1.299", "Sb -2.091 3.385 -1.299", "Sb 4.171 0.405 0.669", "Sb -4.173 0.405 0.669", "Ga 2.178 -1.110 -3.634", "Ga -0.001 -4.113 -1.505", "Ga -2.180 -1.109 -3.634"], "at_the_reference": ["O 0.000 0.000 0.000", "Ga 0.343 0.983 -1.727", "Ga 0.343 0.974 1.735", "Ga -1.396 -1.459 0.003", "Ga 3.074 -2.133 0.006", "Sb -1.677 2.696 -2.116", "Sb -1.675 2.694 2.127", "Sb -3.807 -0.303 0.002", "Sb 0.470 -0.341 -4.124", "Sb -1.603 -3.258 -2.066", "Sb 0.470 -0.322 4.142", "Sb -1.603 -3.259 2.074", "Sb 2.561 2.604 -2.055", "Sb 2.559 2.603 2.068", "Ga -1.642 4.256 0.005", "Ga -3.848 1.187 -2.168", "Ga -3.847 1.186 2.172", "Sb 2.639 -3.422 -2.213", "Sb 2.640 -3.424 2.224"]}, "notes_on_the_results": {"doubts": ["At some sites the cell has almost no gap, so a level is partly filled, and the guest needn't have the cell's charge.", "The guest made whole atomic planes slide, by up to 0.29 Å, which a lone guest couldn't do, so its energy there may be too low."]}, "run_times": ["r²SCAN relaxation of the perfect crystal, in VASP (2 atoms): 129 s on 16 vCPUs (AMD EPYC).", "a search of a boundary's structures on the learned potential PET-MAD (32 atoms): 47 s on 16 vCPUs (AMD EPYC).", "r²SCAN relaxation of a fault, with single points of it and of the perfect crystal, in VASP (32 atoms): 2,581 s on 32 vCPUs (AMD EPYC).", "a search of a guest's sites and forms on the learned potential PET-MAD (128 atoms): 52 s on 16 vCPUs (AMD EPYC).", "r²SCAN runs of the wide cell without a guest, in VASP, 2 runs (128 atoms): 671 to 2,312 s each on 32 vCPUs (AMD EPYC).", "r²SCAN relaxation and single point of a guest at one site, in VASP, 32 runs (128 atoms): 2,725 to 22,409 s each on 32 vCPUs (AMD EPYC, Intel Xeon).", "HSE06 single points on r²SCAN's structures, in VASP, 3 runs (128 atoms): 1,583 to 2,223 s each on 32 vCPUs (AMD EPYC).", "PBEsol search for the perfect crystal's volume, in VASP (2 atoms): 32 s on 16 vCPUs (AMD EPYC).", "PBEsol single points on r²SCAN's structures, in VASP, 3 runs (128 atoms): 1,278 to 1,690 s each on 32 vCPUs (AMD EPYC, Intel Xeon)."]}